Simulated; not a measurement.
{"series": "The (112) films of NbP (TaAs type) whose faces are the two unlike sides of one cut, with the upper ending in Nb, with N on the upper face", "what_changes": "the thickness", "about": "These values are gathered from the members' own records, and the series may have further members that aren't given here. A pair of members is compared in the methods that have both. The methods disagree on it if two put it in opposite orders, each by more than any stated margin, and it's otherwise too close to tell if one is within that margin. Signs are counted likewise. A percentage is null where the mean size is within the margin. Agreement between methods doesn't show that they're right.", "quantities": [{"quantity": "the ballistic conductance per area along [1-10], in 1/(fΩ m²)", "methods_and_checks": ["Plane-wave DFT in VASP, for perfect, free-standing cuts through the crystal, relaxed in r²SCAN, and scaled to each other method's lattice. The cover has one atom in each repeat of the bare film, or 3.4 per nm². It's perfectly ordered, so it changes the bands but scatters nothing. Its atoms lie 4.7 Å apart, in rows that are 6.2 Å apart and run at 0° to [1-10] and 90° to [11-1]. PBEsol+SOC has spin–orbit coupling. Sizes are nominal. The ballistic conductance counts the open channels at 300 K, and isn't a resistivity. It hasn't been checked against measurements."], "members": [{"member": "0.66 nm, of Nb6NP6", "note": "It has moments in r²SCAN, unlike the bulk in these runs. r²SCAN tends to overestimate a metal's moments, so they may be too large or spurious. The methods differ by over half on the largest moment, which is part of their spread. In PBEsol, RPBE and PBEsol+SOC the conductance changes by over half within 0.1 eV of the chemical potential, so a small error in the levels would move it much.", "r²SCAN": 0.248, "PBEsol": 0.25, "RPBE": 0.246, "PBEsol+SOC": 0.249}, {"member": "1.09 nm, of Nb10NP10", "note": "It has moments in r²SCAN, unlike the bulk in these runs. r²SCAN tends to overestimate a metal's moments, so they may be too large or spurious. The methods differ by over half on the largest moment, which is part of their spread. In PBEsol the conductance changes by over half within 0.1 eV of the chemical potential, so a small error in the levels would move it much.", "r²SCAN": 0.146, "PBEsol": 0.151, "RPBE": 0.15, "PBEsol+SOC": 0.152}], "agreement": {"margin": 0.002, "all methods": {"on_each_member's_sign": {"agree": 2, "disagree": 0}, "on_each_pair's_order": {"agree": 1, "disagree": 0}}, "PBEsol against r²SCAN": {"on_each_member's_sign": {"agree": 2, "disagree": 0}, "on_each_pair's_order": {"agree": 1, "disagree": 0}, "mean_difference": 0.0035, "mean_absolute_difference_as_percent_of_the_mean_size": 1.8, "mean_absolute_difference_in_changes_between_members_as_percent_of_their_mean_size": 2.9}, "RPBE against r²SCAN": {"on_each_member's_sign": {"agree": 2, "disagree": 0}, "on_each_pair's_order": {"agree": 1, "disagree": 0}, "mean_difference": 0.001, "mean_absolute_difference_as_percent_of_the_mean_size": 1.5, "mean_absolute_difference_in_changes_between_members_as_percent_of_their_mean_size": 5.9}, "PBEsol+SOC against r²SCAN": {"on_each_member's_sign": {"agree": 2, "disagree": 0}, "on_each_pair's_order": {"agree": 1, "disagree": 0}, "mean_difference": 0.0035, "mean_absolute_difference_as_percent_of_the_mean_size": 1.8, "mean_absolute_difference_in_changes_between_members_as_percent_of_their_mean_size": 4.9}}}, {"quantity": "the ballistic conductance per area along [11-1], in 1/(fΩ m²)", "methods_and_checks": ["Plane-wave DFT in VASP, for perfect, free-standing cuts through the crystal, relaxed in r²SCAN, and scaled to each other method's lattice. The cover has one atom in each repeat of the bare film, or 3.4 per nm². It's perfectly ordered, so it changes the bands but scatters nothing. Its atoms lie 4.7 Å apart, in rows that are 6.2 Å apart and run at 0° to [1-10] and 90° to [11-1]. PBEsol+SOC has spin–orbit coupling. Sizes are nominal. The ballistic conductance counts the open channels at 300 K, and isn't a resistivity. It hasn't been checked against measurements."], "members": [{"member": "0.66 nm, of Nb6NP6", "note": "It has moments in r²SCAN, unlike the bulk in these runs. r²SCAN tends to overestimate a metal's moments, so they may be too large or spurious. The methods differ by over half on the largest moment, which is part of their spread. In PBEsol, RPBE and PBEsol+SOC the conductance changes by over half within 0.1 eV of the chemical potential, so a small error in the levels would move it much.", "r²SCAN": 0.23, "PBEsol": 0.228, "RPBE": 0.218, "PBEsol+SOC": 0.224}, {"member": "1.09 nm, of Nb10NP10", "note": "It has moments in r²SCAN, unlike the bulk in these runs. r²SCAN tends to overestimate a metal's moments, so they may be too large or spurious. The methods differ by over half on the largest moment, which is part of their spread. In PBEsol the conductance changes by over half within 0.1 eV of the chemical potential, so a small error in the levels would move it much.", "r²SCAN": 0.163, "PBEsol": 0.141, "RPBE": 0.162, "PBEsol+SOC": 0.142}], "agreement": {"margin": 0.001, "all methods": {"on_each_member's_sign": {"agree": 2, "disagree": 0}, "on_each_pair's_order": {"agree": 1, "disagree": 0}}, "PBEsol against r²SCAN": {"on_each_member's_sign": {"agree": 2, "disagree": 0}, "on_each_pair's_order": {"agree": 1, "disagree": 0}, "mean_difference": -0.012, "mean_absolute_difference_as_percent_of_the_mean_size": 6.1, "mean_absolute_difference_in_changes_between_members_as_percent_of_their_mean_size": 29.9}, "RPBE against r²SCAN": {"on_each_member's_sign": {"agree": 2, "disagree": 0}, "on_each_pair's_order": {"agree": 1, "disagree": 0}, "mean_difference": -0.0065, "mean_absolute_difference_as_percent_of_the_mean_size": 3.3, "mean_absolute_difference_in_changes_between_members_as_percent_of_their_mean_size": 16.4}, "PBEsol+SOC against r²SCAN": {"on_each_member's_sign": {"agree": 2, "disagree": 0}, "on_each_pair's_order": {"agree": 1, "disagree": 0}, "mean_difference": -0.0135, "mean_absolute_difference_as_percent_of_the_mean_size": 6.9, "mean_absolute_difference_in_changes_between_members_as_percent_of_their_mean_size": 22.4}}}, {"quantity": "the adsorption energy over half a molecule, in eV", "methods_and_checks": ["Plane-wave DFT in VASP, for perfect, free-standing cuts through the crystal, relaxed in r²SCAN, and scaled to each other method's lattice. The cover has one atom in each repeat of the bare film, or 3.4 per nm². It's perfectly ordered, so it changes the bands but scatters nothing. Its atoms lie 4.7 Å apart, in rows that are 6.2 Å apart and run at 0° to [1-10] and 90° to [11-1]. PBEsol+SOC has spin–orbit coupling. Sizes are nominal. The ballistic conductance counts the open channels at 300 K, and isn't a resistivity. It hasn't been checked against measurements."], "members": [{"member": "0.66 nm, of Nb6NP6", "note": "It has moments in r²SCAN, unlike the bulk in these runs. r²SCAN tends to overestimate a metal's moments, so they may be too large or spurious. The methods differ by over half on the largest moment, which is part of their spread. In PBEsol, RPBE and PBEsol+SOC the conductance changes by over half within 0.1 eV of the chemical potential, so a small error in the levels would move it much.", "r²SCAN": -0.93, "PBEsol": -1.14, "RPBE": -0.64}, {"member": "1.09 nm, of Nb10NP10", "note": "It has moments in r²SCAN, unlike the bulk in these runs. r²SCAN tends to overestimate a metal's moments, so they may be too large or spurious. The methods differ by over half on the largest moment, which is part of their spread. In PBEsol the conductance changes by over half within 0.1 eV of the chemical potential, so a small error in the levels would move it much.", "r²SCAN": -0.94, "PBEsol": -1.03, "RPBE": -0.56}], "agreement": {"margin": 0.03, "all methods": {"on_each_member's_sign": {"agree": 2, "disagree": 0}, "on_each_pair's_order": {"agree": 0, "disagree": 0, "too_close_to_tell": 1}}, "PBEsol against r²SCAN": {"on_each_member's_sign": {"agree": 2, "disagree": 0}, "on_each_pair's_order": {"agree": 0, "disagree": 0, "too_close_to_tell": 1}, "mean_difference": -0.15, "mean_absolute_difference_as_percent_of_the_mean_size": 16.0, "mean_absolute_difference_in_changes_between_members_as_percent_of_their_mean_size": null}, "RPBE against r²SCAN": {"on_each_member's_sign": {"agree": 2, "disagree": 0}, "on_each_pair's_order": {"agree": 0, "disagree": 0, "too_close_to_tell": 1}, "mean_difference": 0.335, "mean_absolute_difference_as_percent_of_the_mean_size": 35.8, "mean_absolute_difference_in_changes_between_members_as_percent_of_their_mean_size": null}}}]}